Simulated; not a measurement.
{"series": "Pairs of P on a site of Si with a defect on a site of Si in zircon-type HfSiO4, at the charge -2", "what_changes": "the partner", "about": "These values are gathered from the members' own records, and the series may have further members that aren't given here. A pair of members is compared in the methods that have both. The methods disagree on it if two put it in opposite orders, each by more than any stated margin, and it's otherwise too close to tell if one is within that margin. Signs are counted likewise. A percentage is null where the mean size is within the margin. Agreement between methods doesn't show that they're right.", "quantities": [{"quantity": "the relaxation volume with the Fermi level tied to the valence band's edge, in Å³", "methods_and_checks": ["Plane-wave PAW DFT, from supercells' stresses, with each method on its own lattice. Against measurements, and as a share of their mean size, HSE06 missed the volumes of 12 dopants in Si, Ge, GaAs and diamond by 20% on average, the pressure shifts of 16 levels in Si, Ge, GaAs and InP by 19%, and the traceless dipoles of 6 defects in Si and diamond by 26%, with every clear sign right. Most of those levels' shifts are largely the band's own. No other host was checked, and so no oxide or nitride."], "members": [{"member": "B on a site of Si", "note": "In the search this pair lay above its separated parts at every Fermi level, so it isn't bound, and would last only while they can't move.", "HSE06": -0.7, "DD-r²SCAN": -1.0, "r²SCAN": -0.9, "HSEsol": -1.4}, {"member": "P on a site of Si", "note": "In the search this pair lay above its separated parts at every Fermi level, so it isn't bound, and would last only while they can't move.", "HSE06": 9.0, "DD-r²SCAN": 8.1, "r²SCAN": 8.5}], "agreement": {"margin": 0.7, "all methods": {"on_each_member's_sign": {"agree": 1, "disagree": 0, "too_close_to_tell": 1}, "on_each_pair's_order": {"agree": 1, "disagree": 0}}, "DD-r²SCAN against HSE06": {"on_each_member's_sign": {"agree": 1, "disagree": 0, "too_close_to_tell": 1}, "on_each_pair's_order": {"agree": 1, "disagree": 0}, "mean_difference": -0.6, "mean_absolute_difference_as_percent_of_the_mean_size": 12.4, "mean_absolute_difference_in_changes_between_members_as_percent_of_their_mean_size": 6.2}, "r²SCAN against HSE06": {"on_each_member's_sign": {"agree": 1, "disagree": 0, "too_close_to_tell": 1}, "on_each_pair's_order": {"agree": 1, "disagree": 0}, "mean_difference": -0.35, "mean_absolute_difference_as_percent_of_the_mean_size": 7.2, "mean_absolute_difference_in_changes_between_members_as_percent_of_their_mean_size": 3.1}}}]}